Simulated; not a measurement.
{"formula": "La13Gd3O24", "space_group": "C2", "property": "magnetic ground state among collinear orders", "method": {"name": "r²SCAN", "program": "dft", "known_error": "On compounds whose moments are Gd's in our tests, it told rightly whether a magnet has a net moment or is an antiferromagnet in 74 of 88, and gave a net moment to 14 of the 68 antiferromagnets. Its competing phases and elements may have used one too. Put on one zero, their energies agreed within 0.13 meV per atom in nine of ten, but about one magnetic run in fifty ended in another state."}, "notes": ["The moments are spins alone, and a site's is that within a sphere whose radius is about 0.4 of its atom's shortest bond.", "A label such as Gd1 counts that element's sites, in the structure's order.", "The gap in r²SCAN is typically 20 to 30% too narrow, by our tests."], "caution": "Some of these results are doubtful; see the notes after them.", "structure": {"cell": {"a": 15.914, "b": 11.255, "c": 11.277, "beta": 134.92}, "sites": [["La", "2a", 0, 0, 0], ["La", "2a", 0, 0.4972, 0], ["La", "2b", 0, 0.0515, 0.5], ["La", "4c", 0.0045, 0.7734, 0.7559], ["La", "4c", 0.0058, 0.2796, 0.7512], ["La", "4c", 0.2204, 0.5272, 0.4723], ["La", "4c", 0.2484, 0.2778, 0.7216], ["La", "4c", 0.2492, 0.7745, 0.779], ["Gd", "2b", 0, 0.5575, 0.5], ["Gd", "4c", 0.2199, 0.0256, 0.9707], ["O", "4c", 0.0974, 0.4093, 0.4926], ["O", "4c", 0.1025, 0.6477, 0.2123], ["O", "4c", 0.1031, 0.1473, 0.9883], ["O", "4c", 0.1031, 0.9046, 0.7172], ["O", "4c", 0.1271, 0.1387, 0.4789], ["O", "4c", 0.1279, 0.9152, 0.276], ["O", "4c", 0.1305, 0.6265, 0.7777], ["O", "4c", 0.1327, 0.6741, 0.5146], ["O", "4c", 0.1338, 0.4204, 0.983], ["O", "4c", 0.1382, 0.3761, 0.2618], ["O", "4c", 0.1443, 0.8831, 0.02], ["O", "4c", 0.1459, 0.1674, 0.7699]], "relaxed_in": "r²SCAN", "starting_structure": "a guess, made by putting other elements into another crystal's structure, and relaxing or resizing it with learned potentials"}, "values": {"magnetic_order": "ferrimagnetic", "kind_of_order_is_decided_in_this_method": false, "net_moment_μB_per_formula_unit": 7.0, "magnetisation_T": 0.11, "site_moments_μB": {"Gd1": -6.87, "Gd2": 6.86}, "list_of_orders": [{"order": "spins opposed in all of the Gd1–Gd2 pairs at 4.25 Å, all of the Gd2–Gd2 pairs at 5.67 Å and none at 7.48 Å", "energy_meV_per_magnetic_atom": -0.4}, {"order": "spins opposed in all of the Gd1–Gd2 pairs at 4.25 Å, all of the Gd2–Gd2 pairs at 5.67 Å and all at 7.48 Å", "energy_meV_per_magnetic_atom": -0.4}, {"order": "the ground state's order (spins opposed in all of the Gd1–Gd2 pairs at 4.25 Å, none of the Gd2–Gd2 pairs at 5.67 Å and none at 7.48 Å)", "energy_meV_per_magnetic_atom": -0.4}, {"order": "parallel spins", "energy_meV_per_magnetic_atom": 0}]}, "ground_state": {"method": "r²SCAN", "program": "dft", "energy_above_hull_meV_per_atom": 10}, "notes_on_the_results": {"notes": ["By their coarse meshes of k-points, the list's energies can be several meV off.", "The lowest orders that were compared lie within 1 meV per magnetic atom of each other, so in this method the crystal would order only below about 10 K, if at all, unless other pairs of spins couple more strongly.", "The magnetic order is undecided, since the lowest states are too close to rank with confidence. One of them has opposed spins and no net moment, and the values are for another. Spins are opposed in all of the Gd1–Gd2 pairs at 4.25 Å and in none of the Gd2–Gd2 pairs at 5.67 Å.", "This is the lowest state found from nine collinear starts. The list's distances and energies, per Gd, are from rougher runs with fewer k-points, on the structure relaxed from parallel spins. With the full k-points, and relaxed only where that promised a gain, this state lies 0.4 meV per Gd below parallel spins. Relaxing this order promised next to no gain, so its structure is the one to which the parallel start relaxed. In the rougher runs, an opposed order at −0.4 meV per Gd has a gap in r²SCAN that is 0.09 eV wider than parallel spins'. The list leaves out further states, from −0.4 up."]}}